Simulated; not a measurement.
{"material": "P4/mmm Ba₂Nb₅O₉(001) on P-4m2 AlInAs₂(001) [zincblende (100)]", "family": "metals on semiconductors and insulators", "design": {"substrate": "AlInAs2", "film": "Ba2Nb5O9", "fit": 1}, "method": "One abrupt interface between two stoichiometric slabs in vacuum, at 0 K, with the film strained to the substrate. Indices are on the axes of each space group's standard setting. Each crystal was relaxed beforehand in r²SCAN+rVV10 in VASP. The learned potential PET-MAD ranked its faces and endings, and with D3 chose the arrangement, and but for magnetic metals and some other magnets set the film's thinning and inner displacements and each slab's far face, which DFT holds as they are. r²SCAN+rVV10 in our DFT code (PAW, 480 eV, dipole correction) relaxed up to 6 Å on each side of the interface, and the same atoms of each slab alone, for up to three pairs of endings. The values are those of the pair with the highest work of separation less the cost of its two cuts, which is the potential's less what the bare slabs gain in DFT. Band edges are those of the unstrained bulk crystals in HSE06, plus any spin–orbit shift from r²SCAN in VASP, lined up by the atoms' potentials in each slab's middle, and followed to the interface along any field there.", "check_against_measurements": {"summary": "The barriers were compared with published measurements on 249 pairs, whatever face was measured and with a pair's two barriers related by its measured gap, and were 0.45 eV off for electrons and 0.53 for holes (root mean square), with the largest misses on wide gaps. Their differences between two substrates under one metal beat predicting none, though for electrons only narrowly without the gaps of over 5 eV, but those between two metals on one substrate didn't: they were 0.44 eV off against 0.38, though 70% of those measured at 0.2 eV or more had the right sign. The works were compared with those of 62 pairs, mostly from liquid drops on ceramics or glass and then raised by 28% (the median by which the solid metals' calculated surface energies exceed their liquids' measured surface tensions), and were 0.76 J/m² too high on average, most of all on nitrides, SiC and diamond, and their differences were worse than predicting none (1.04 against 0.54 J/m²). The dipole is unchecked. Where two metals' barriers were calculated to differ by 0.65 eV or more, the measured difference was typically a third of that, so a ranking of metals is the calculation's, and may not hold in real contacts. The 25 electron barriers that were calculated at 0.6 eV or less, with 1.5 eV or more for holes, were 0.5 eV too low on average. About a fifth of the library was added after this comparison: most of its magnets, ordered alloys and semimetals, every crystal of over 24 atoms, and those with Pr, Nd or a noble gas. Eleven electron barriers with those metals, seven of them Cr's, were then 0.77 eV off, or 0.43 without Cr on BN, which was 2.2 eV too low. Three more were stopped unfinished.", "properties": {"electron barrier": {"bar": "missed, with an error in a change of substrate of 0.63 eV, against a bar of 0.40 and 1.31 for predicting no change", "least_change_taken_as_resolved": "0.65 eV"}, "hole barrier": {"bar": "missed, with an error in a change of substrate of 0.80 eV, against a bar of 0.40 and 1.71 for predicting no change", "least_change_taken_as_resolved": "0.8 eV"}}, "failed": {"a barrier's change between two metals on one substrate": "an error of 0.44 eV, against a bar of 0.40 and 0.38 for predicting no change", "work of separation": "an error in a change of 1.04 J/m², against a bar of 0.45 and 0.54 for predicting no change"}}, "warnings": ["Under this face, AlInAs₂'s ordered cell has planes with unlike shares of In and Al, where a random alloy's are alike. So its bare levels and the values belong to this ordering and ending, and needn't be the alloy's.", "AlInAs₂ is a small ordered cell, which stands for a crystal whose mixed atoms are usually disordered. Its gap and band edges may differ from a random one's by a few tenths of an eV.", "Nothing tests how far the two crystals would react in time, or whether this interface could be grown. Other faces, endings or oxygen contents can give very different values."], "caution": "Some of these results are doubtful; see the notes after them.", "substrate": {"formula": "AlInAs2", "space_group": "P-4m2", "lattice_lengths_A": [4.14, 4.14, 5.898], "face": "(001)", "cells_in_the_ending": 2, "outer_planes_before_relaxing": "In, As₂ at 1.6 Å, Al₂ at 2.9 Å", "on_the_relaxed_bare_face": "each element's outermost atom lies at a depth of 0.0 Å for In, 0.3 Å for As and 1.7 Å for Al", "hse06_gap_eV": 1.4, "r2scan_rvv10_gap_without_spin_orbit_coupling_eV": 1.22, "spin_orbit_coupling_included": true, "bare_ionisation_energy_eV": 4.91, "bare_electron_affinity_eV": 3.51}, "film": {"formula": "Ba2Nb5O9", "space_group": "P4/mmm", "lattice_lengths_A": [4.168, 4.168, 12.203], "face": "(001)", "cells_in_the_ending": 1, "outer_planes_before_relaxing": "NbO₂, Nb₂O at 2.1 Å", "on_the_relaxed_bare_face": "each element's outermost atom lies at a depth of 0.0 Å for O, 0.1 Å for Nb and 6.1 Å for Ba", "note": "The lattice lengths are the unstrained crystal's, and the bare levels the strained film's.", "bare_work_function_eV": 3.01}, "fit": "2 cells of Ba₂Nb₅O₉(001) on 2 of AlInAs₂(001), with [1-10] along [110], in 34.3 Å² and 64 atoms; the film is strained by −0.7% and −0.7% in the plane and +0.6% along its normal", "values": {"electron_barrier_eV": 0.17, "hole_barrier_eV": 1.23, "work_of_separation_J_per_m2": 1.1, "shortest_distance_across_A": 2.26, "interface_dipole_eV": -0.67}, "standard_errors": {"work_of_separation_J_per_m2": 0.02, "electron_barrier_eV": 0.13, "hole_barrier_eV": 0.13, "interface_dipole_eV": 0.59, "shortest_distance_across_A": 0.04}, "definitions": {"electron_barrier_eV": "The substrate's conduction edge less the Fermi level.", "hole_barrier_eV": "The Fermi level less the substrate's valence edge.", "work_of_separation_J_per_m2": "The energy to part the interface into two relaxed slabs, with the film still strained.", "shortest_distance_across_A": "The shortest distance between an atom of the substrate and one of the film.", "interface_dipole_eV": "How far joining raises the film's levels against the substrate's, from where a common vacuum level puts them.", "standard_errors": "Rough allowances for tied endings, a field in a slab, charge in r²SCAN's bands or a semimetal's gap on the k-mesh. They aren't statistical, and leave out the method's own error."}, "search": ["the learned potential PET-MAD, with D3's dispersion, relaxed 32 placings of 2 pairs of endings, and has a work of separation of 1.20 J/m² for this one", "AlInAs₂(001) is made neutral by a partly filled outer plane, and ends, before relaxing and in 2 cells of its face, in In, As₂ at 1.6 Å, Al₂ at 2.9 Å", "Ba₂Nb₅O₉ ends, before relaxing and in one cell of its face, in NbO₂, Nb₂O at 2.1 Å", "AlInAs₂'s indices are on its ordered cell's axes, and its (001) is the (100) face of its parent zincblende"], "other_endings": ["in the same DFT with Ba₂Nb₅O₉ ending in BaO, NbO₂ at 2.1 Å, which ranks 0.03 J/m² behind: electron barrier 0.43 eV, hole barrier 0.97 eV, dipole −1.85 eV and work of separation 1.07 J/m², with a bare work function of 2.08 eV for Ba₂Nb₅O₉ and O–In nearest across (its joined cell's furthest atom, of In, moved 1.00 Å; less sure, for a rearranged bare slab)", "another pair of endings ties with the first, in this ranking or in the potential's alone, so its values could have come first"], "bonding": "shortest distance across 2.26 Å (O–In, the film's atom first); contacts within 1.17 times their covalent radii and 0.7 Å of both atoms' shortest: O–In 2.9 per nm² at 2.26 Å, Nb–As 5.8 per nm² at 2.87 Å", "structure": {"cell_A": [[4.14, 4.14, 0.0], [-4.14, 4.14, 0.0], [0.0, 0.0, 48.0]], "symbols": "In As As Al Al As As In In As As Al Al As As In In As As Al Al As As In In As As Al Al As As In Ba O Nb O O O Ba O O Nb Nb Nb O Nb O O Ba O Nb O O O Ba O O Nb Nb Nb O Nb O O", "substrate_atoms": 32, "positions_from_the_learned_potential_A": [[-0.0, 0.01, 7.11], [0.0, 5.82, 7.31], [-0.0, 2.47, 7.31], [-2.07, 6.21, 8.74], [2.07, 6.21, 8.74], [2.09, 4.14, 10.11], [-2.09, 4.14, 10.12], [0.0, 0.0, 11.71], [0.0, 4.14, 11.71], [0.0, 6.21, 13.31], [0.0, 2.07, 13.31], [2.07, 2.07, 14.66], [2.07, 6.21, 14.66], [2.07, 4.14, 16.01], [-2.07, 4.14, 16.01], [0.0, 0.0, 17.61], [0.0, 4.14, 17.61], [0.0, 6.21, 19.21], [0.0, 2.07, 19.21], [2.07, 2.07, 20.56], [2.07, 6.21, 20.56], [2.07, 4.14, 21.91], [-2.07, 4.14, 21.91], [0.0, 0.0, 23.51], [0.0, 4.14, 23.51], [-0.0, 6.18, 25.12], [-0.0, 2.1, 25.12], [-2.07, 6.21, 26.46], [-2.07, 2.07, 26.46], [2.46, 4.14, 27.86], [-2.46, 4.14, 27.86], [0.0, 4.12, 28.29], [0.01, 6.22, 40.77], [2.07, 4.14, 40.89], [2.07, 4.14, 38.9], [-2.07, 2.07, 38.92], [0.0, 4.15, 38.92], [2.07, 4.14, 36.92], [0.0, 6.22, 36.77], [-2.07, 2.08, 34.88], [0.0, 4.15, 34.85], [2.07, 4.15, 34.76], [2.07, 6.2, 32.71], [0.01, 4.14, 32.69], [0.0, 6.21, 32.83], [2.14, 4.15, 30.7], [-2.07, 2.08, 30.66], [0.0, 4.14, 30.58], [0.01, 2.08, 40.77], [-2.07, 4.14, 40.89], [-2.07, 4.14, 38.9], [2.07, 2.07, 38.92], [0.0, 0.01, 38.92], [-2.07, 4.14, 36.92], [0.0, 2.08, 36.77], [2.07, 2.07, 34.88], [0.0, 0.0, 34.9], [-2.06, 4.15, 34.77], [2.07, 2.08, 32.72], [4.13, 4.14, 32.76], [0.0, 2.08, 32.84], [-2.13, 4.15, 30.7], [2.07, 2.07, 30.66], [-4.14, 4.14, 30.7]], "relaxed_positions_A": [[-0.0, 0.01, 7.11], [0.0, 5.82, 7.31], [-0.0, 2.47, 7.31], [-2.07, 6.21, 8.74], [2.07, 6.21, 8.74], [2.09, 4.14, 10.11], [-2.09, 4.14, 10.12], [0.0, 0.0, 11.71], [0.0, 4.14, 11.71], [0.0, 6.21, 13.31], [0.0, 2.07, 13.31], [2.07, 2.07, 14.66], [2.07, 6.21, 14.66], [2.07, 4.14, 16.01], [-2.07, 4.14, 16.01], [0.0, 0.0, 17.61], [0.0, 4.14, 17.61], [0.0, 6.21, 19.21], [0.0, 2.07, 19.21], [2.07, 2.07, 20.56], [2.07, 6.21, 20.56], [2.07, 4.14, 21.91], [-2.07, 4.14, 21.91], [0.0, 0.0, 23.51], [0.0, 4.14, 23.51], [0.0, 6.19, 25.11], [0.0, 2.09, 25.11], [-2.07, 6.21, 26.47], [-2.07, 2.07, 26.46], [2.49, 4.15, 27.86], [-2.49, 4.15, 27.86], [0.0, 4.07, 28.32], [0.01, 6.21, 40.75], [2.07, 4.14, 40.87], [2.07, 4.14, 38.88], [-2.07, 2.07, 38.9], [0.0, 4.14, 38.9], [2.07, 4.14, 36.9], [0.0, 6.21, 36.75], [-2.07, 2.07, 34.86], [0.0, 4.14, 34.84], [2.06, 4.14, 34.74], [2.07, 6.21, 32.71], [-0.0, 4.14, 32.68], [0.0, 6.21, 32.77], [2.14, 4.14, 30.7], [-2.07, 2.07, 30.65], [0.0, 4.14, 30.58], [0.01, 2.07, 40.75], [-2.07, 4.14, 40.87], [-2.07, 4.14, 38.88], [2.07, 2.07, 38.9], [0.0, 0.0, 38.9], [-2.07, 4.14, 36.9], [0.0, 2.07, 36.75], [2.07, 2.07, 34.86], [0.0, 0.0, 34.89], [-2.06, 4.14, 34.74], [2.07, 2.07, 32.71], [4.14, 4.14, 32.76], [0.0, 2.08, 32.77], [-2.13, 4.14, 30.7], [2.07, 2.07, 30.66], [-4.14, 4.14, 30.7]], "largest_force_eV_per_A": 0.076}, "notes_on_the_results": {"known_limit": "Against measurements of liquid metals on crystals with a gap, this method's works of separation did worse than predicting no change. They are those of ideal, clean faces, and can be many times the measured ones, above all on diamond, SiC and nitrides. ", "warnings": ["AlInAs₂'s bare levels, and so the dipole, are those of its partly filled plane, and may be far from a real surface's. So may the line-up, where the crystals hardly bond.", "Alone, the slab of AlInAs₂ has rearranged, moving an atom of In by 1.2 Å, much as in the joined cell. Its bare levels are that slab's, and the work is measured against it."]}, "run_times": ["structure search with the learned potential PET-MAD and D3 (64 atoms): 106 s on 16 vCPUs (AMD EPYC).", "r²SCAN+rVV10 potentials and edges of a bulk crystal in our DFT code (4 atoms): 4 s on 16 vCPUs (AMD EPYC).", "HSE06 band edges of a bulk crystal in our DFT code (4 atoms): 7 s on 16 vCPUs (AMD EPYC).", "r²SCAN+rVV10 relaxation of a slab in our DFT code, 2 runs (32 to 64 atoms): 67 to 376 s each on 16 vCPUs (Intel Xeon).", "r²SCAN+rVV10 single point of a slab in our DFT code, 2 runs (32 to 64 atoms): 54 to 157 s each on 16 vCPUs (Intel Xeon).", "r²SCAN+rVV10 relaxation of a slab in our DFT code, 3 runs (32 to 64 atoms): 259 to 1,343 s each on 16 vCPUs (Intel Xeon).", "r²SCAN+rVV10 single point of a slab in our DFT code, 3 runs (32 to 64 atoms): 78 to 526 s each on 16 vCPUs (Intel Xeon)."]}